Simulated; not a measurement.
{"formula": "Bi2CrSe4", "space_group": "C2/m", "property": "Bader charges", "method": {"name": "r²SCAN+rVV10, with Bader's analysis of the density", "program": "our DFT code", "known_error": "In our tests on over 100 crystals, our DFT code's and VASP's mean charges of an element differed by 0.01 e in the median, and by about 0.3 e at most, in perchlorates, where our DFT code's match a calculation with all the electrons."}, "notes": ["Sites are numbered by element in the order of the structure's list, and are given only where an element's atoms differ by 0.05 e or more.", "A Bader charge is not an oxidation state: in a salt it's usually smaller, and in an alloy it also counts how the atoms share the space.", "Our own script averages the atoms' charges, and gives any maximum of the density on a bond between two like atoms of a non-metal or metalloid to those atoms.", "Electrons between the atoms, as in an electride, count as an atom's unless the density has a maximum there.", "The values leave out spin–orbit coupling.", "The remaining notes are on the crystal's structure and ground state.", "Without a U, r²SCAN+rVV10 can turn an insulating sulfide or selenide with moments into a metal, as r²SCAN did GaV₄S₈ in our tests, though most such metals had no gap in HSE06 either.", "r²SCAN+rVV10 can give a metal moments that are too large, or that the real one lacks, and can choose the wrong order."], "structure": {"cell": {"a": 13.061, "b": 4.071, "c": 15.099, "beta": 115.62}, "sites": [["Bi", "4i", 0.2178, 0, 0.3714], ["Bi", "4i", 0.3488, 0, 0.141], ["Cr", "2a", 0, 0, 0], ["Cr", "2c", 0, 0, 0.5], ["Se", "4i", 0.0137, 0, 0.1723], ["Se", "4i", 0.1617, 0, 0.6755], ["Se", "4i", 0.346, 0, 0.9568], ["Se", "4i", 0.4049, 0, 0.5576]], "relaxed_in": "r²SCAN+rVV10", "starting_structure": "a guess, made by putting other elements into another crystal's structure, and relaxing or resizing it with learned potentials"}, "values": {"mean_charges_e": {"Bi": 1.11, "Cr": 1.14, "Se": -0.84}, "charges_of_unlike_sites_e": {"Se1": -0.81, "Se2": -0.83, "Se3": -0.84, "Se4": -0.89}, "mean_basin_volumes_Å3": {"Bi": 24.4, "Cr": 12.4, "Se": 29.9}}, "ground_state": {"method": "r²SCAN+rVV10", "program": "our DFT code", "energy_above_hull_meV_per_atom": 59, "magnetic_order": "ferromagnetic"}, "notes_on_the_results": {"notes": ["The remaining notes are on the crystal's structure and ground state.", "Spin–orbit coupling takes the ground state's density of states at the Fermi level from 0.15 to 0.23 per eV per atom."]}, "run_times": {"this_property": ["Our DFT code, r²SCAN+rVV10 single point with Bader charges (14 atoms, 320 k-points, spin-polarised): 1.8 min on 16 vCPUs (AMD EPYC)."]}}